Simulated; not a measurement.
{"material": "P6₃/mmc Mo₂GaC(0001) on 4H SiC(0001)A", "family": "metals on semiconductors and insulators", "design": {"substrate": "SiC 4H", "film": "Mo2GaC", "fit": 1}, "method": "One abrupt interface between two stoichiometric slabs in vacuum, at 0 K, with the film strained to the substrate. Indices are on the axes of each space group's standard setting. Each crystal was relaxed beforehand in r²SCAN+rVV10 in VASP. The learned potential PET-MAD ranked its faces and endings, and with D3 chose the arrangement, and but for magnetic metals and some other magnets set the film's thinning and inner displacements and each slab's far face, which DFT holds as they are. r²SCAN+rVV10 in our DFT code (PAW, 480 eV, dipole correction) relaxed up to 6 Å on each side of the interface, and the same atoms of each slab alone, for up to three pairs of endings. The values are those of the pair with the highest work of separation less the cost of its two cuts, which is the potential's less what the bare slabs gain in DFT. Band edges are those of the unstrained bulk crystals in HSE06, plus any spin–orbit shift from r²SCAN in VASP, lined up by the atoms' potentials in each slab's middle, and followed to the interface along any field there.", "check_against_measurements": {"summary": "The barriers were compared with published measurements on 249 pairs, whatever face was measured and with a pair's two barriers related by its measured gap, and were 0.45 eV off for electrons and 0.53 for holes (root mean square), with the largest misses on wide gaps. Their differences between two substrates under one metal beat predicting none, though for electrons only narrowly without the gaps of over 5 eV, but those between two metals on one substrate didn't: they were 0.44 eV off against 0.38, though 70% of those measured at 0.2 eV or more had the right sign. The works were compared with those of 62 pairs, mostly from liquid drops on ceramics or glass and then raised by 28% (the median by which the solid metals' calculated surface energies exceed their liquids' measured surface tensions), and were 0.76 J/m² too high on average, most of all on nitrides, SiC and diamond, and their differences were worse than predicting none (1.04 against 0.54 J/m²). The dipole is unchecked. Where two metals' barriers were calculated to differ by 0.65 eV or more, the measured difference was typically a third of that, so a ranking of metals is the calculation's, and may not hold in real contacts. The 25 electron barriers that were calculated at 0.6 eV or less, with 1.5 eV or more for holes, were 0.5 eV too low on average. About a fifth of the library was added after this comparison: most of its magnets, ordered alloys and semimetals, every crystal of over 24 atoms, and those with Pr, Nd or a noble gas. Eleven electron barriers with those metals, seven of them Cr's, were then 0.77 eV off, or 0.43 without Cr on BN, which was 2.2 eV too low. Three more were stopped unfinished.", "properties": {"electron barrier": {"bar": "missed, with an error in a change of substrate of 0.63 eV, against a bar of 0.40 and 1.31 for predicting no change", "least_change_taken_as_resolved": "0.65 eV"}, "hole barrier": {"bar": "missed, with an error in a change of substrate of 0.80 eV, against a bar of 0.40 and 1.71 for predicting no change", "least_change_taken_as_resolved": "0.8 eV"}}, "failed": {"a barrier's change between two metals on one substrate": "an error of 0.44 eV, against a bar of 0.40 and 0.38 for predicting no change", "work of separation": "an error in a change of 1.04 J/m², against a bar of 0.45 and 0.54 for predicting no change"}}, "known_limit": "Against measurements of liquid metals on crystals with a gap, this method's works of separation did worse than predicting no change. They are those of ideal, clean faces, and can be many times the measured ones, above all on diamond, SiC and nitrides.", "warnings": ["Nothing tests how far the two crystals would react in time, or whether this interface could be grown. Other faces, endings or oxygen contents can give very different values."], "caution": "Some of these results are doubtful; see the notes after them.", "substrate": {"formula": "SiC", "space_group": "P6_3mc (4H)", "lattice_lengths_A": [3.074, 3.074, 10.063], "face": "(0001)A", "cells_in_the_ending": 4, "outer_planes_before_relaxing": "Si₃, C₄ at 0.6 Å, Si₄ at 2.5 Å", "on_the_relaxed_bare_face": "each element's outermost atom lies at a depth of 0.0 Å for Si and 0.2 Å for C", "hse06_gap_eV": 3.14, "r2scan_rvv10_gap_without_spin_orbit_coupling_eV": 2.57, "spin_orbit_coupling_included": false, "bare_ionisation_energy_eV": 5.19, "bare_electron_affinity_eV": 2.05}, "film": {"formula": "Mo2GaC", "space_group": "P6_3/mmc", "lattice_lengths_A": [3.046, 3.046, 13.104], "face": "(0001)", "cells_in_the_ending": 1, "outer_planes_before_relaxing": "Mo, C at 1.2 Å, Mo at 2.3 Å", "on_the_relaxed_bare_face": "each element's outermost atom lies at a depth of 0.0 Å for Mo, 1.1 Å for C and 4.3 Å for Ga", "note": "The lattice lengths are the unstrained crystal's, and the bare levels the strained film's.", "bare_work_function_eV": 4.74}, "fit": "4 cells of Mo₂GaC(0001) on 4 of SiC(0001)A, with [1-210] along [11-20], in 32.7 Å² and 112 atoms; the film is strained by +0.9% and +0.9% in the plane and −1.2% along its normal", "values": {"electron_barrier_eV": 1.51, "hole_barrier_eV": 1.64, "work_of_separation_J_per_m2": 5.28, "shortest_distance_across_A": 2.26, "interface_dipole_eV": 1.19}, "standard_errors": {}, "definitions": {"electron_barrier_eV": "The substrate's conduction edge less the Fermi level.", "hole_barrier_eV": "The Fermi level less the substrate's valence edge.", "work_of_separation_J_per_m2": "The energy to part the interface into two relaxed slabs, with the film still strained.", "shortest_distance_across_A": "The shortest distance between an atom of the substrate and one of the film.", "interface_dipole_eV": "How far joining raises the film's levels against the substrate's, from where a common vacuum level puts them."}, "search": ["the learned potential PET-MAD, with D3's dispersion, relaxed 96 placings of 6 pairs of endings, and has a work of separation of 5.47 J/m² for this one", "SiC(0001)A is made neutral by a partly filled outer plane, and ends, before relaxing and in 4 cells of its face, in Si₃, C₄ at 0.6 Å, Si₄ at 2.5 Å", "Mo₂GaC ends, before relaxing and in one cell of its face, in Mo, C at 1.2 Å, Mo at 2.3 Å"], "other_endings": ["in the same DFT with SiC ending in C, Si₄ at 1.9 Å, C₄ at 2.5 Å, which ranks 0.98 J/m² behind: electron barrier 1.99 eV, hole barrier 1.15 eV, dipole −1.74 eV and work of separation 4.54 J/m², with a bare ionisation energy of 7.63 eV for SiC and Mo–C nearest across (its joined cell's furthest atom, of C, moved 0.26 Å; less sure, for states deep in a bare slab's gap and a rearranged bare slab)", "in the same DFT with SiC ending in C, Si₄ at 1.9 Å, C₄ at 2.5 Å, which ranks 0.98 J/m² behind: electron barrier 2.10 eV, hole barrier 1.04 eV, dipole −1.67 eV and work of separation 4.53 J/m², with a bare ionisation energy of 7.46 eV for SiC and Mo–C nearest across (its joined cell's furthest atom, of C, moved 0.26 Å; less sure, for states deep in a bare slab's gap and a rearranged bare slab)"], "bonding": "shortest distance across 2.26 Å (Mo–C, the film's atom first); contacts within 1.17 times their covalent radii and 0.7 Å of both atoms' shortest: Mo–C 12.2 per nm² at 2.26–2.37 Å, Mo–Si 27.5 per nm² at 2.60–2.63 Å", "structure": {"cell_A": [[6.148, 0.0, 0.0], [-3.074, 5.324, 0.0], [0.0, 0.0, 50.4]], "symbols": "Si C C C C Si Si Si Si C C C C Si Si Si Si C C C C Si Si Si Si C C C C Si Si Si Si C C C C Si Si Si Si C C C C Si Si Si Si C C C C Si Si Si Si C C C C Si Si Si Si C C C C Si Si Si Si C C C C Si Si Si Ga Mo C Mo Ga Mo C Mo Ga Mo C Mo Ga Mo C Mo Ga Mo C Mo Ga Mo C Mo Ga Mo C Mo Ga Mo C Mo", "substrate_atoms": 80, "positions_from_the_learned_potential_A": [[3.07, 1.77, 6.85], [4.51, 0.94, 7.78], [3.07, 3.44, 7.78], [1.63, 0.94, 7.78], [-0.0, 3.55, 7.91], [3.07, 5.32, 8.12], [-1.46, 2.71, 8.47], [-0.0, 5.22, 8.47], [1.45, 2.71, 8.47], [3.07, 5.32, 10.18], [4.6, 2.66, 10.35], [3.07, 0.01, 10.35], [1.54, 2.66, 10.35], [1.55, 4.44, 10.92], [3.07, 1.77, 10.95], [-1.55, 4.44, 10.92], [-0.0, 1.76, 10.92], [1.54, 4.44, 12.82], [3.07, 1.77, 12.82], [-1.54, 4.44, 12.82], [-0.0, 1.77, 12.82], [0.0, 0.0, 13.44], [-1.54, 2.66, 13.44], [3.07, -0.0, 13.44], [1.54, 2.66, 13.44], [0.0, 0.0, 15.33], [-1.54, 2.66, 15.33], [3.07, -0.0, 15.33], [1.54, 2.66, 15.33], [4.61, 0.89, 15.96], [3.07, 3.55, 15.96], [1.54, 0.89, 15.96], [-0.0, 3.55, 15.96], [4.61, 0.89, 17.85], [3.07, 3.55, 17.85], [1.54, 0.89, 17.85], [-0.0, 3.55, 17.85], [0.0, 0.0, 18.47], [-1.54, 2.66, 18.47], [3.07, -0.0, 18.47], [1.54, 2.66, 18.47], [0.0, 0.0, 20.36], [-1.54, 2.66, 20.36], [3.07, -0.0, 20.36], [1.54, 2.66, 20.36], [1.54, 4.44, 20.99], [3.07, 1.77, 20.99], [-1.54, 4.44, 20.99], [-0.0, 1.77, 20.99], [1.54, 4.44, 22.88], [3.07, 1.77, 22.88], [-1.54, 4.44, 22.88], [-0.0, 1.77, 22.88], [0.0, 0.0, 23.51], [-1.54, 2.66, 23.51], [3.07, -0.0, 23.51], [1.54, 2.66, 23.51], [0.0, 0.0, 25.39], [-1.54, 2.66, 25.39], [3.07, -0.0, 25.39], [1.54, 2.66, 25.39], [4.61, 0.88, 26.01], [3.07, 3.55, 26.01], [1.54, 0.89, 26.04], [0.01, 3.55, 26.01], [4.61, 0.88, 27.9], [3.07, 3.55, 27.9], [1.54, 0.89, 27.94], [0.01, 3.55, 27.9], [3.05, 5.31, 28.56], [4.61, 2.66, 28.44], [0.02, 5.31, 28.56], [1.54, 2.69, 28.56], [0.0, 0.0, 30.42], [4.61, 2.66, 30.33], [3.07, 0.0, 30.42], [1.53, 2.66, 30.42], [3.06, 1.77, 30.82], [-1.54, 4.45, 30.82], [0.01, 1.77, 30.82], [-1.54, 4.44, 43.55], [4.61, 2.66, 41.47], [3.07, 3.55, 40.33], [-1.54, 4.44, 39.16], [4.61, 2.66, 37.09], [-1.54, 4.46, 34.99], [3.07, 3.55, 33.89], [-1.54, 2.66, 32.73], [3.07, 1.78, 43.55], [3.07, 0.0, 41.47], [1.53, 0.89, 40.33], [3.07, 1.78, 39.16], [-0.0, 5.32, 37.09], [3.06, 1.76, 34.98], [1.54, 0.89, 33.79], [0.05, 5.3, 32.67], [1.53, 4.44, 43.55], [1.53, 2.66, 41.47], [-0.01, 3.55, 40.33], [1.53, 4.44, 39.16], [1.53, 2.66, 37.09], [1.54, 4.43, 35.01], [0.01, 3.55, 33.89], [1.54, 2.72, 32.67], [-0.0, 1.78, 43.55], [6.14, 0.0, 41.47], [4.6, 0.89, 40.33], [-0.0, 1.78, 39.16], [3.07, 5.32, 37.09], [0.02, 1.76, 34.99], [4.61, 0.88, 33.89], [3.03, 5.3, 32.68]], "relaxed_positions_A": [[3.07, 1.77, 6.85], [4.51, 0.94, 7.78], [3.07, 3.44, 7.78], [1.63, 0.94, 7.78], [-0.0, 3.55, 7.91], [3.07, 5.32, 8.12], [-1.46, 2.71, 8.47], [-0.0, 5.22, 8.47], [1.45, 2.71, 8.47], [3.07, 5.32, 10.18], [4.6, 2.66, 10.35], [3.07, 0.01, 10.35], [1.54, 2.66, 10.35], [1.55, 4.44, 10.92], [3.07, 1.77, 10.95], [-1.55, 4.44, 10.92], [-0.0, 1.76, 10.92], [1.54, 4.44, 12.82], [3.07, 1.77, 12.82], [-1.54, 4.44, 12.82], [0.0, 1.77, 12.82], [0.0, 0.0, 13.44], [-1.54, 2.66, 13.44], [3.07, 0.0, 13.44], [1.54, 2.66, 13.44], [0.0, 0.0, 15.33], [-1.54, 2.66, 15.33], [3.07, 0.0, 15.33], [1.54, 2.66, 15.33], [4.61, 0.89, 15.96], [3.07, 3.55, 15.96], [1.54, 0.89, 15.96], [0.0, 3.55, 15.96], [4.61, 0.89, 17.85], [3.07, 3.55, 17.85], [1.54, 0.89, 17.85], [0.0, 3.55, 17.85], [0.0, 0.0, 18.47], [-1.54, 2.66, 18.47], [3.07, 0.0, 18.47], [1.54, 2.66, 18.47], [0.0, 0.0, 20.36], [-1.54, 2.66, 20.36], [3.07, 0.0, 20.36], [1.54, 2.66, 20.36], [1.54, 4.44, 20.99], [3.07, 1.77, 20.99], [-1.54, 4.44, 20.99], [0.0, 1.77, 20.99], [1.54, 4.44, 22.88], [3.07, 1.77, 22.88], [-1.54, 4.44, 22.88], [0.0, 1.77, 22.88], [0.0, 0.0, 23.51], [-1.54, 2.66, 23.51], [3.07, 0.0, 23.51], [1.54, 2.66, 23.51], [0.0, 0.0, 25.39], [-1.54, 2.66, 25.39], [3.07, 0.0, 25.39], [1.54, 2.66, 25.39], [4.61, 0.88, 26.02], [3.07, 3.55, 26.02], [1.54, 0.89, 26.05], [0.0, 3.55, 26.02], [4.61, 0.88, 27.91], [3.07, 3.55, 27.91], [1.54, 0.89, 27.95], [0.0, 3.55, 27.91], [3.05, 5.31, 28.58], [4.61, 2.66, 28.46], [0.02, 5.31, 28.58], [1.54, 2.69, 28.58], [-0.0, -0.0, 30.44], [4.61, 2.66, 30.36], [3.07, 0.0, 30.44], [1.54, 2.66, 30.44], [3.05, 1.76, 30.83], [-1.54, 4.47, 30.83], [0.03, 1.76, 30.83], [-1.55, 4.45, 43.57], [4.6, 2.67, 41.5], [3.06, 3.56, 40.35], [-1.55, 4.45, 39.19], [4.6, 2.67, 37.11], [-1.54, 4.46, 35.02], [3.06, 3.56, 33.94], [-1.54, 2.66, 32.74], [3.06, 1.78, 43.57], [3.06, 0.01, 41.5], [1.52, 0.9, 40.35], [3.06, 1.78, 39.19], [-0.01, 5.33, 37.11], [3.05, 1.76, 35.02], [1.53, 0.89, 33.8], [0.05, 5.29, 32.7], [1.53, 4.45, 43.57], [1.52, 2.67, 41.5], [-0.01, 3.56, 40.35], [1.52, 4.45, 39.19], [1.53, 2.67, 37.11], [1.53, 4.44, 35.07], [0.01, 3.56, 33.93], [1.54, 2.74, 32.71], [-0.01, 1.78, 43.57], [6.13, 0.01, 41.5], [4.6, 0.9, 40.35], [-0.01, 1.78, 39.19], [3.06, 5.33, 37.11], [0.02, 1.76, 35.01], [4.61, 0.87, 33.93], [3.01, 5.29, 32.71]], "largest_force_eV_per_A": 0.029}, "notes_on_the_results": {"warnings": ["The slab of SiC carries a field, by which its levels are put 0.14 eV lower at the interface than in its middle. The values are less sure for that.", "Alone, the slab of SiC has states deep in its gap, as a face that isn't fully reconstructed does. Its bare levels, the dipole and the work may therefore be far from a real surface's, and so may the line-up where the crystals hardly bond."]}, "run_times": ["structure search with the learned potential PET-MAD and D3 (112 atoms): 382 s on 16 vCPUs (AMD EPYC).", "r²SCAN+rVV10 potentials and edges of a bulk crystal in our DFT code (8 atoms): 9 s on 16 vCPUs (AMD EPYC).", "HSE06 band edges of a bulk crystal in our DFT code (8 atoms): 6 s on 16 vCPUs (AMD EPYC).", "r²SCAN+rVV10 relaxation of a slab in our DFT code, 7 runs (32 to 112 atoms): 46 to 379 s each on 16 vCPUs (AMD EPYC).", "r²SCAN+rVV10 single point of a slab in our DFT code, 7 runs (32 to 112 atoms): 27 to 205 s each on 16 vCPUs (AMD EPYC, Intel Xeon)."]}